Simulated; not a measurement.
{"series": "Ordered monolayers: R = 1H,1H,2H,2H-perfluorodecyl; hydroxylated rutile SnO₂(110), with 4.7 terminal OH and 4.7 bridging OH per nm²; 3.11 molecules per nm²", "what_changes": "the head", "about": "These values are gathered from the members' own records, and the series may have further members that aren't given here. A pair of members is compared in the methods that have both. The methods disagree on it if two put it in opposite orders, each by more than any stated margin, and it's otherwise too close to tell if one is within that margin. Signs are counted likewise. A percentage is null where the mean size is within the margin. Agreement between methods doesn't show that they're right.", "quantities": [{"quantity": "the energy of the equation, per molecule, in eV", "methods_and_checks": ["Plane-wave PAW DFT in VASP 6.6.1, at 0 K with no vibrations. rev-vdW-DF2 relaxed the structures, and r²SCAN+rVV10, optB88-vdW and BEEF-vdW are single points on those. These calculations missed our marks against measured monolayers, as their changes of work function are off by 69 to 87%, mostly too negative, and their energies are unchecked. A second, harder search of 55 random layers found a packing over 0.1 eV lower for 3 of them, by up to 0.3 eV (16%). It moved their changes of work function, which depend strongly on the packing, by about 0.14 eV (12%) on average, and by up to 1.6 eV."], "members": [{"member": "O–H* + R–Si(OH)₃ → O–Si(OH)₂R* + H₂O", "rev-vdW-DF2": -1.16, "r²SCAN+rVV10": -1.41, "optB88-vdW": -1.74, "BEEF-vdW": -1.07}, {"member": "O–H* + R–SiMe₂(NMe₂) → O–SiMe₂R* + HNMe₂", "note": "This layer is overcrowded: in rev-vdW-DF2 that of 2.33 per nm², at -1.28 eV a molecule, is lower even per area.", "rev-vdW-DF2": -0.82, "r²SCAN+rVV10": -1.08, "optB88-vdW": -1.41, "BEEF-vdW": -0.74}], "agreement": {"margin": 0.1, "all methods": {"on_each_member's_sign": {"agree": 2, "disagree": 0}, "on_each_pair's_order": {"agree": 1, "disagree": 0}}, "r²SCAN+rVV10 against rev-vdW-DF2": {"on_each_member's_sign": {"agree": 2, "disagree": 0}, "on_each_pair's_order": {"agree": 1, "disagree": 0}, "mean_difference": -0.255, "mean_absolute_difference_as_percent_of_the_mean_size": 25.8, "mean_absolute_difference_in_changes_between_members_as_percent_of_their_mean_size": 2.9}, "optB88-vdW against rev-vdW-DF2": {"on_each_member's_sign": {"agree": 2, "disagree": 0}, "on_each_pair's_order": {"agree": 1, "disagree": 0}, "mean_difference": -0.585, "mean_absolute_difference_as_percent_of_the_mean_size": 59.1, "mean_absolute_difference_in_changes_between_members_as_percent_of_their_mean_size": 2.9}, "BEEF-vdW against rev-vdW-DF2": {"on_each_member's_sign": {"agree": 2, "disagree": 0}, "on_each_pair's_order": {"agree": 1, "disagree": 0}, "mean_difference": 0.085, "mean_absolute_difference_as_percent_of_the_mean_size": 8.6, "mean_absolute_difference_in_changes_between_members_as_percent_of_their_mean_size": 2.9}}}, {"quantity": "the change of work function, in eV", "methods_and_checks": ["Plane-wave PAW DFT in VASP 6.6.1, at 0 K with no vibrations. rev-vdW-DF2 relaxed the structures, and r²SCAN+rVV10, optB88-vdW and BEEF-vdW are single points on those. These calculations missed our marks against measured monolayers, as their changes of work function are off by 69 to 87%, mostly too negative, and their energies are unchecked. A second, harder search of 55 random layers found a packing over 0.1 eV lower for 3 of them, by up to 0.3 eV (16%). It moved their changes of work function, which depend strongly on the packing, by about 0.14 eV (12%) on average, and by up to 1.6 eV."], "members": [{"member": "O–H* + R–Si(OH)₃ → O–Si(OH)₂R* + H₂O", "rev-vdW-DF2": 1.04, "r²SCAN+rVV10": 1.09, "optB88-vdW": 1.05, "BEEF-vdW": 1.06}, {"member": "O–H* + R–SiMe₂(NMe₂) → O–SiMe₂R* + HNMe₂", "note": "This layer is overcrowded: in rev-vdW-DF2 that of 2.33 per nm², at -1.28 eV a molecule, is lower even per area.", "rev-vdW-DF2": 0.92, "r²SCAN+rVV10": 0.98, "optB88-vdW": 0.93, "BEEF-vdW": 0.94}], "agreement": {"margin": 0.3, "all methods": {"on_each_member's_sign": {"agree": 2, "disagree": 0}, "on_each_pair's_order": {"agree": 0, "disagree": 0, "too_close_to_tell": 1}}, "r²SCAN+rVV10 against rev-vdW-DF2": {"on_each_member's_sign": {"agree": 2, "disagree": 0}, "on_each_pair's_order": {"agree": 0, "disagree": 0, "too_close_to_tell": 1}, "mean_difference": 0.055, "mean_absolute_difference_as_percent_of_the_mean_size": 5.6, "mean_absolute_difference_in_changes_between_members_as_percent_of_their_mean_size": null}, "optB88-vdW against rev-vdW-DF2": {"on_each_member's_sign": {"agree": 2, "disagree": 0}, "on_each_pair's_order": {"agree": 0, "disagree": 0, "too_close_to_tell": 1}, "mean_difference": 0.01, "mean_absolute_difference_as_percent_of_the_mean_size": 1.0, "mean_absolute_difference_in_changes_between_members_as_percent_of_their_mean_size": null}, "BEEF-vdW against rev-vdW-DF2": {"on_each_member's_sign": {"agree": 2, "disagree": 0}, "on_each_pair's_order": {"agree": 0, "disagree": 0, "too_close_to_tell": 1}, "mean_difference": 0.02, "mean_absolute_difference_as_percent_of_the_mean_size": 2.0, "mean_absolute_difference_in_changes_between_members_as_percent_of_their_mean_size": null}}}]}